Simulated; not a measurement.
{"material": "Cmce KO(110) on Pnma YScO₃(001)", "family": "junctions of semiconductors and insulators", "design": {"substrate": "YScO3", "film": "KO", "fit": 1}, "method": "One abrupt interface between two stoichiometric slabs in vacuum, at 0 K, with the film strained to the substrate. Indices are on the axes of each space group's standard setting. Each crystal was relaxed beforehand in r²SCAN+rVV10 in VASP. The learned potential PET-MAD ranked its faces and endings, and with D3 chose the arrangement, and but for magnetic metals and some other magnets set the film's thinning and inner displacements and each slab's far face, which DFT holds as they are. r²SCAN+rVV10 in our DFT code (PAW, 480 eV, dipole correction) relaxed up to 6 Å on each side of the interface, and the same atoms of each slab alone, for up to three pairs of endings. The values are those of the pair with the highest work of separation less the cost of its two cuts, which is the potential's less what the bare slabs gain in DFT. Band edges are those of the unstrained bulk crystals in HSE06, plus any spin–orbit shift from r²SCAN in VASP, lined up by the atoms' potentials in each slab's middle, and followed to the interface along any field there.", "check_against_measurements": {"summary": "The valence offsets were compared with published measurements on 103 pairs, whatever face was measured, and the conduction offsets on 40, many of them derived from measured gaps. They were 0.91 and 0.93 eV off (root mean square). Half of the valence offsets were within 0.38 eV, but 19 missed by over 1 eV, and the worst by 3.9 eV. Sorted afterwards, those with a face that is said to be made neutral by a partly filled plane, or with a warning of a field, did no better than predicting no change, and those with a gap of over 6 eV were about 1.2 eV off. The work and the dipole are unchecked. About a fifth of the library was added after this comparison: most of its magnets, ordered alloys and semimetals, every crystal of over 24 atoms, and those with Pr, Nd or a noble gas.", "properties": {"valence offset": {"bar": "missed, with a mean error in a change of 0.92 eV, against a bar of 0.35 and 1.76 for predicting no change", "least_change_taken_as_resolved": "0.95 eV"}, "conduction offset": {"bar": "missed, with a mean error in a change of 0.70 eV, against a bar of 0.35 and 1.42 for predicting no change", "least_change_taken_as_resolved": "0.95 eV"}}}, "warnings": ["Nothing tests how far the two crystals would react in time, or whether this interface could be grown. Other faces, endings or oxygen contents can give very different values."], "caution": "Some of these results are doubtful; see the notes after them.", "substrate": {"formula": "YScO3", "space_group": "Pnma", "lattice_lengths_A": [5.715, 7.888, 5.417], "face": "(001)", "cells_in_the_ending": 1, "outer_planes_before_relaxing": "O₂, O at 0.3 Å, Y₂Sc₂ at 1.0 Å, O at 1.7 Å", "on_the_relaxed_bare_face": "each element's outermost atom lies at a depth of 0.0 Å for O, 0.5 Å for Y and 0.8 Å for Sc", "hse06_gap_eV": 6.3, "r2scan_rvv10_gap_without_spin_orbit_coupling_eV": 5.03, "spin_orbit_coupling_included": true, "bare_ionisation_energy_eV": 6.75, "bare_electron_affinity_eV": 0.45}, "film": {"formula": "KO", "space_group": "Cmce", "lattice_lengths_A": [6.664, 6.911, 6.423], "face": "(110)", "cells_in_the_ending": 1, "outer_planes_before_relaxing": "KO, KO at 0.9 Å, KO at 2.4 Å", "on_the_relaxed_bare_face": "each element's outermost atom lies at a depth of 0.0 Å for K and 0.2 Å for O", "note": "The lattice lengths are the unstrained crystal's, and the bare levels the strained film's.", "hse06_gap_eV": 4.24, "r2scan_rvv10_gap_without_spin_orbit_coupling_eV": 2.93, "spin_orbit_coupling_included": false, "bare_ionisation_energy_eV": 3.46, "bare_electron_affinity_eV": -0.78}, "fit": "3 cells of KO(110) on 2 of YScO₃(001), with [1-1-2] along [010], in 90.2 Å² and 236 atoms; the film is strained by +1.4% and −3.8% in the plane and +1.2% along its normal", "values": {"valence_offset_eV": 0.22, "conduction_offset_eV": -1.84, "work_of_separation_J_per_m2": 1.01, "shortest_distance_across_A": 2.19, "interface_dipole_eV": -3.07, "alignment": "straddling (type I), with the lower conduction edge in KO and the higher valence edge in KO"}, "standard_errors": {}, "definitions": {"valence_offset_eV": "The film's valence edge less the substrate's.", "conduction_offset_eV": "The film's conduction edge less the substrate's.", "work_of_separation_J_per_m2": "The energy to part the interface into two relaxed slabs, with the film still strained.", "shortest_distance_across_A": "The shortest distance between an atom of the substrate and one of the film.", "interface_dipole_eV": "How far joining raises the film's levels against the substrate's, from where a common vacuum level puts them."}, "search": ["the learned potential PET-MAD, with D3's dispersion, relaxed 32 placings, and has a work of separation of 1.12 J/m² for this one", "YScO₃ ends, before relaxing and in one cell of its face, in O₂, O at 0.3 Å, Y₂Sc₂ at 1.0 Å, O at 1.7 Å", "KO ends, before relaxing and in one cell of its face, in KO, KO at 0.9 Å, KO at 2.4 Å"], "other_endings": [], "bonding": "shortest distance across 2.19 Å (O–Sc, the film's atom first); contacts within 1.17 times their covalent radii and 0.7 Å of both atoms' shortest: O–Sc 2.2 per nm² at 2.19–2.52 Å, O–Y 4.4 per nm² at 2.30–2.89 Å, K–O 7.8 per nm² at 2.48–2.78 Å", "structure": {"cell_A": [[0.0, 7.888, 0.0], [-11.43, 0.0, 0.0], [0.0, 0.0, 50.4]], "symbols": "O O O Y Sc Sc Y O O O O O O Y Sc Sc Y O O O O O O Y Sc Sc Y O O O O O O Y Sc Sc Y O O O O O O Y Sc Sc Y O O O O O O Y Sc Sc Y O O O O O O Y Sc Sc Y O O O O O O Y Sc Sc Y O O O O O O Y Sc Sc Y O O O O O O Y Sc Sc Y O O O O O O Y Sc Sc Y O O O O O O Y Sc Sc Y O O O O O O Y Sc Sc Y O O O O O O Y Sc Sc Y O O O K O O K K O O K K O O K K O O K K O O K K O O K K O O K K O O K K O O K K O O K K O O K K O O K K O O K K O O K K O O K K O O K K O O K K O O K K O O K K O O K K O O K K O O K K O O K K O O K", "substrate_atoms": 140, "positions_from_the_learned_potential_A": [[-3.63, 3.76, 6.56], [-3.62, 0.18, 6.57], [-5.39, 5.92, 6.83], [-2.64, 1.97, 7.3], [-5.49, 7.85, 7.35], [-5.49, 3.98, 7.35], [-3.11, 5.92, 7.34], [-0.37, 1.97, 7.6], [-1.65, 4.49, 8.42], [-1.65, 7.34, 8.42], [-4.63, 4.36, 9.11], [-4.63, 7.46, 9.11], [-3.18, 1.97, 9.38], [-0.36, 5.91, 9.89], [-2.81, 7.87, 10.06], [-2.81, 3.96, 10.06], [-5.33, 1.97, 10.17], [-2.52, 5.92, 10.76], [-1.1, 3.38, 11.09], [-1.1, 0.57, 11.1], [-3.96, 3.41, 11.73], [-3.96, 0.53, 11.73], [-5.39, 5.92, 12.05], [-2.49, 1.97, 12.65], [-5.71, 0.0, 12.75], [-5.71, 3.94, 12.75], [-3.22, 5.92, 12.86], [-0.33, 1.97, 13.46], [-1.76, 4.48, 13.78], [-1.76, 7.36, 13.78], [-4.61, 4.48, 14.44], [-4.61, 7.36, 14.44], [-3.18, 1.97, 14.76], [-0.36, 5.92, 15.36], [-2.86, 0.0, 15.46], [-2.86, 3.94, 15.46], [-5.35, 1.97, 15.56], [-2.53, 5.92, 16.16], [-1.1, 3.41, 16.49], [-1.1, 0.53, 16.49], [-3.96, 3.41, 17.14], [-3.96, 0.53, 17.14], [-5.39, 5.92, 17.47], [-2.49, 1.97, 18.07], [-5.71, 0.0, 18.17], [-5.71, 3.94, 18.17], [-3.22, 5.92, 18.27], [-0.33, 1.97, 18.87], [-1.76, 4.48, 19.2], [-1.76, 7.36, 19.2], [-4.57, 4.47, 19.8], [-4.56, 7.28, 19.78], [-3.19, 1.96, 20.19], [-0.35, 5.98, 20.79], [-2.92, 7.84, 20.87], [-2.87, 3.94, 20.81], [-5.35, 2.05, 21.0], [-2.52, 5.87, 21.53], [-1.12, 3.3, 21.85], [-1.14, 0.38, 21.96], [-3.94, 3.51, 22.59], [-4.04, 0.64, 22.5], [-5.36, 5.99, 22.92], [-2.43, 1.94, 23.3], [-5.9, 0.06, 23.38], [-5.98, 4.07, 23.47], [-3.16, 5.6, 23.61], [-0.25, 1.84, 24.12], [-1.87, 3.99, 24.5], [-2.2, 7.44, 24.53], [-9.34, 3.76, 6.56], [-9.34, 0.18, 6.57], [-11.1, 5.92, 6.83], [-8.35, 1.97, 7.3], [-11.21, 7.85, 7.35], [-11.21, 3.98, 7.35], [-8.82, 5.92, 7.34], [-6.08, 1.97, 7.6], [-7.37, 4.49, 8.42], [-7.36, 7.34, 8.42], [-10.35, 4.36, 9.11], [-10.34, 7.46, 9.11], [-8.9, 1.97, 9.38], [-6.07, 5.91, 9.89], [-8.53, 7.87, 10.06], [-8.53, 3.96, 10.06], [-11.05, 1.97, 10.17], [-8.23, 5.92, 10.76], [-6.82, 3.38, 11.09], [-6.82, 0.57, 11.1], [-9.67, 3.41, 11.73], [-9.67, 0.53, 11.73], [-11.1, 5.92, 12.05], [-8.21, 1.97, 12.65], [0.0, 0.0, 12.75], [0.0, 3.94, 12.75], [-8.94, 5.92, 12.86], [-6.04, 1.97, 13.46], [-7.47, 4.48, 13.78], [-7.47, 7.36, 13.78], [-10.33, 4.48, 14.44], [-10.33, 7.36, 14.44], [-8.9, 1.97, 14.76], [-6.08, 5.92, 15.36], [-8.57, 0.0, 15.46], [-8.57, 3.94, 15.46], [-11.07, 1.97, 15.56], [-8.25, 5.92, 16.16], [-6.82, 3.41, 16.49], [-6.82, 0.53, 16.49], [-9.67, 3.41, 17.14], [-9.67, 0.53, 17.14], [-11.1, 5.92, 17.47], [-8.21, 1.97, 18.07], [0.0, 0.0, 18.17], [0.0, 3.94, 18.17], [-8.94, 5.92, 18.27], [-6.04, 1.97, 18.87], [-7.47, 4.48, 19.2], [-7.47, 7.36, 19.2], [-10.3, 4.57, 19.82], [-10.37, 7.46, 19.9], [-8.9, 1.97, 20.18], [-6.12, 5.9, 20.72], [-8.55, 0.04, 20.9], [-8.61, 3.92, 20.9], [-11.04, 1.77, 21.07], [-8.3, 5.94, 21.52], [-6.67, 3.7, 21.65], [-6.68, 0.36, 21.64], [-9.75, 3.25, 22.54], [-9.63, 0.39, 22.69], [-11.17, 5.81, 22.98], [-8.43, 2.09, 24.06], [-0.27, 7.72, 23.89], [-0.09, 3.83, 23.46], [-8.91, 6.17, 23.57], [-6.14, 2.06, 23.92], [-7.8, 4.35, 24.24], [-7.55, 7.63, 24.51], [-5.92, 5.54, 43.84], [-8.4, 5.03, 43.65], [-4.35, 1.04, 42.89], [-3.1, 3.39, 43.0], [-7.64, 4.19, 41.34], [-5.01, 4.5, 41.45], [-3.79, 4.3, 40.59], [-4.99, 2.0, 40.52], [-5.66, 5.47, 38.97], [-8.25, 5.14, 38.97], [-4.28, 1.1, 38.1], [-6.86, 0.78, 38.11], [-7.5, 4.27, 36.54], [-4.88, 4.61, 36.56], [-7.51, 1.73, 35.66], [-4.88, 2.06, 35.68], [-5.52, 5.56, 34.11], [-8.11, 5.23, 34.11], [-4.14, 1.2, 33.25], [-6.73, 0.87, 33.25], [-7.37, 4.37, 31.68], [-4.74, 4.7, 31.7], [-7.34, 1.86, 30.83], [-4.68, 2.17, 30.88], [-5.36, 5.63, 29.28], [-7.95, 5.29, 29.3], [-3.95, 1.35, 28.36], [-6.51, 0.96, 28.64], [-7.25, 4.95, 26.64], [-4.32, 4.9, 26.78], [-7.7, 2.34, 26.72], [-5.08, 2.59, 26.17], [-2.11, 0.28, 43.84], [-4.59, 7.66, 43.65], [-0.54, 3.67, 42.89], [-10.72, 6.01, 43.0], [-3.83, 6.82, 41.34], [-1.2, 7.13, 41.45], [-11.41, 6.93, 40.59], [-1.18, 4.63, 40.52], [-1.85, 0.21, 38.97], [-4.44, 7.77, 38.97], [-0.47, 3.73, 38.1], [-3.05, 3.41, 38.11], [-3.69, 6.9, 36.54], [-1.07, 7.24, 36.56], [-3.7, 4.36, 35.66], [-1.07, 4.69, 35.68], [-1.71, 0.3, 34.11], [-4.3, 7.86, 34.11], [-0.33, 3.83, 33.25], [-2.92, 3.5, 33.25], [-3.56, 7.0, 31.68], [-0.93, 7.33, 31.7], [-3.52, 4.49, 30.84], [-0.91, 4.79, 30.91], [-1.51, 0.35, 29.2], [-4.12, 0.06, 29.12], [-0.29, 4.03, 28.5], [-2.83, 3.61, 28.49], [-4.1, 7.42, 26.49], [-11.2, 7.56, 26.48], [-4.78, 5.14, 25.36], [-1.38, 5.57, 26.45], [-9.73, 2.91, 43.84], [-0.78, 2.4, 43.65], [-8.16, 6.3, 42.89], [-6.91, 0.76, 43.0], [-0.02, 1.57, 41.34], [-8.82, 1.87, 41.45], [-7.6, 1.67, 40.59], [-8.8, 7.26, 40.52], [-9.47, 2.84, 38.97], [-0.63, 2.51, 38.97], [-8.09, 6.36, 38.1], [-10.67, 6.04, 38.11], [-11.31, 1.64, 36.54], [-8.69, 1.98, 36.56], [-11.32, 6.99, 35.66], [-8.69, 7.32, 35.68], [-9.33, 2.93, 34.11], [-0.49, 2.6, 34.11], [-7.95, 6.46, 33.25], [-10.54, 6.13, 33.25], [-11.18, 1.74, 31.68], [-8.55, 2.07, 31.7], [-11.16, 7.12, 30.82], [-8.56, 7.43, 30.94], [-9.21, 2.95, 28.99], [-0.48, 2.73, 29.23], [-7.72, 6.62, 28.63], [-10.27, 6.06, 28.49], [-0.24, 2.21, 26.6], [-9.1, 2.48, 26.21], [-10.65, 6.62, 25.45], [-8.73, 0.03, 26.68]], "relaxed_positions_A": [[-3.63, 3.76, 6.56], [-3.62, 0.18, 6.57], [-5.39, 5.92, 6.83], [-2.64, 1.97, 7.3], [-5.49, 7.85, 7.35], [-5.49, 3.98, 7.35], [-3.11, 5.92, 7.34], [-0.37, 1.97, 7.6], [-1.65, 4.49, 8.42], [-1.65, 7.34, 8.42], [-4.63, 4.36, 9.11], [-4.63, 7.46, 9.11], [-3.18, 1.97, 9.38], [-0.36, 5.91, 9.89], [-2.81, 7.87, 10.06], [-2.81, 3.96, 10.06], [-5.33, 1.97, 10.17], [-2.52, 5.92, 10.76], [-1.1, 3.38, 11.09], [-1.1, 0.57, 11.1], [-3.96, 3.41, 11.73], [-3.96, 0.53, 11.73], [-5.39, 5.92, 12.05], [-2.49, 1.97, 12.65], [-5.71, 0.0, 12.75], [-5.71, 3.94, 12.75], [-3.22, 5.92, 12.86], [-0.33, 1.97, 13.46], [-1.76, 4.48, 13.78], [-1.76, 7.36, 13.78], [-4.61, 4.48, 14.44], [-4.61, 7.36, 14.44], [-3.18, 1.97, 14.76], [-0.36, 5.92, 15.36], [-2.86, 0.0, 15.46], [-2.86, 3.94, 15.46], [-5.35, 1.97, 15.56], [-2.53, 5.92, 16.16], [-1.1, 3.41, 16.49], [-1.1, 0.53, 16.49], [-3.96, 3.41, 17.14], [-3.96, 0.53, 17.14], [-5.39, 5.92, 17.47], [-2.49, 1.97, 18.07], [-5.71, 0.0, 18.17], [-5.71, 3.94, 18.17], [-3.22, 5.92, 18.27], [-0.33, 1.97, 18.87], [-1.76, 4.48, 19.2], [-1.76, 7.36, 19.2], [-4.58, 4.47, 19.81], [-4.57, 7.28, 19.79], [-3.17, 1.95, 20.21], [-0.35, 5.97, 20.79], [-2.92, 7.84, 20.87], [-2.87, 3.94, 20.81], [-5.34, 2.05, 20.99], [-2.51, 5.87, 21.54], [-1.12, 3.3, 21.85], [-1.14, 0.39, 21.96], [-3.94, 3.52, 22.6], [-4.05, 0.64, 22.51], [-5.36, 5.99, 22.93], [-2.43, 1.95, 23.31], [-5.89, 0.07, 23.38], [-5.98, 4.07, 23.47], [-3.17, 5.59, 23.6], [-0.24, 1.85, 24.13], [-1.87, 3.99, 24.5], [-2.19, 7.44, 24.54], [-9.34, 3.76, 6.56], [-9.34, 0.18, 6.57], [-11.1, 5.92, 6.83], [-8.35, 1.97, 7.3], [-11.21, 7.85, 7.35], [-11.21, 3.98, 7.35], [-8.82, 5.92, 7.34], [-6.08, 1.97, 7.6], [-7.37, 4.49, 8.42], [-7.36, 7.34, 8.42], [-10.35, 4.36, 9.11], [-10.34, 7.46, 9.11], [-8.9, 1.97, 9.38], [-6.07, 5.91, 9.89], [-8.53, 7.87, 10.06], [-8.53, 3.96, 10.06], [-11.05, 1.97, 10.17], [-8.23, 5.92, 10.76], [-6.82, 3.38, 11.09], [-6.82, 0.57, 11.1], [-9.67, 3.41, 11.73], [-9.67, 0.53, 11.73], [-11.1, 5.92, 12.05], [-8.21, 1.97, 12.65], [0.0, 0.0, 12.75], [0.0, 3.94, 12.75], [-8.94, 5.92, 12.86], [-6.04, 1.97, 13.46], [-7.47, 4.48, 13.78], [-7.47, 7.36, 13.78], [-10.33, 4.48, 14.44], [-10.33, 7.36, 14.44], [-8.9, 1.97, 14.76], [-6.08, 5.92, 15.36], [-8.57, 0.0, 15.46], [-8.57, 3.94, 15.46], [-11.07, 1.97, 15.56], [-8.25, 5.92, 16.16], [-6.82, 3.41, 16.49], [-6.82, 0.53, 16.49], [-9.67, 3.41, 17.14], [-9.67, 0.53, 17.14], [-11.1, 5.92, 17.47], [-8.21, 1.97, 18.07], [0.0, 0.0, 18.17], [0.0, 3.94, 18.17], [-8.94, 5.92, 18.27], [-6.04, 1.97, 18.87], [-7.47, 4.48, 19.2], [-7.47, 7.36, 19.2], [-10.31, 4.56, 19.83], [-10.37, 7.46, 19.91], [-8.9, 1.98, 20.18], [-6.12, 5.9, 20.72], [-8.55, 0.05, 20.9], [-8.61, 3.92, 20.9], [-11.05, 1.78, 21.04], [-8.3, 5.94, 21.53], [-6.68, 3.7, 21.65], [-6.68, 0.37, 21.65], [-9.75, 3.25, 22.54], [-9.64, 0.39, 22.69], [-11.16, 5.82, 23.0], [-8.42, 2.08, 24.04], [-0.27, 7.74, 23.85], [-0.09, 3.83, 23.45], [-8.91, 6.17, 23.58], [-6.14, 2.06, 23.94], [-7.81, 4.35, 24.24], [-7.56, 7.63, 24.51], [-5.91, 5.52, 43.85], [-8.4, 5.01, 43.67], [-4.34, 1.02, 42.9], [-3.09, 3.36, 43.02], [-7.63, 4.17, 41.35], [-5.01, 4.48, 41.47], [-3.78, 4.28, 40.6], [-4.99, 1.98, 40.53], [-5.65, 5.44, 38.98], [-8.24, 5.12, 38.99], [-4.27, 1.08, 38.12], [-6.86, 0.76, 38.12], [-7.5, 4.25, 36.56], [-4.87, 4.59, 36.58], [-7.5, 1.71, 35.68], [-4.87, 2.04, 35.7], [-5.51, 5.54, 34.13], [-8.1, 5.21, 34.13], [-4.13, 1.18, 33.26], [-6.72, 0.85, 33.27], [-7.36, 4.35, 31.7], [-4.73, 4.68, 31.72], [-7.33, 1.83, 30.86], [-4.67, 2.15, 30.88], [-5.33, 5.59, 29.27], [-7.92, 5.28, 29.33], [-3.92, 1.33, 28.41], [-6.48, 0.94, 28.65], [-7.24, 4.94, 26.62], [-4.31, 4.89, 26.82], [-7.67, 2.33, 26.81], [-5.07, 2.58, 26.18], [-2.1, 0.26, 43.85], [-4.59, 7.64, 43.67], [-0.53, 3.65, 42.9], [-10.71, 5.99, 43.02], [-3.82, 6.8, 41.35], [-1.2, 7.11, 41.47], [-11.4, 6.91, 40.6], [-1.18, 4.61, 40.53], [-1.84, 0.19, 38.98], [-4.43, 7.75, 38.99], [-0.46, 3.71, 38.12], [-3.05, 3.38, 38.12], [-3.69, 6.88, 36.56], [-1.06, 7.22, 36.58], [-3.69, 4.34, 35.68], [-1.06, 4.67, 35.7], [-1.7, 0.28, 34.13], [-4.29, 7.84, 34.13], [-0.32, 3.8, 33.26], [-2.91, 3.48, 33.27], [-3.55, 6.98, 31.7], [-0.92, 7.31, 31.72], [-3.52, 4.47, 30.87], [-0.91, 4.78, 30.92], [-1.47, 0.31, 29.15], [-4.09, 0.04, 29.16], [-0.26, 4.0, 28.55], [-2.8, 3.58, 28.48], [-4.08, 7.41, 26.49], [-11.2, 7.57, 26.62], [-4.75, 5.13, 25.4], [-1.36, 5.57, 26.43], [-9.72, 2.89, 43.85], [-0.78, 2.38, 43.67], [-8.15, 6.28, 42.9], [-6.9, 0.73, 43.02], [-0.01, 1.54, 41.35], [-8.82, 1.85, 41.47], [-7.59, 1.65, 40.6], [-8.8, 7.24, 40.53], [-9.46, 2.82, 38.98], [-0.62, 2.49, 38.99], [-8.08, 6.34, 38.12], [-10.67, 6.01, 38.12], [-11.31, 1.62, 36.56], [-8.68, 1.96, 36.58], [-11.31, 6.97, 35.68], [-8.68, 7.3, 35.7], [-9.32, 2.91, 34.13], [-0.48, 2.58, 34.13], [-7.94, 6.43, 33.26], [-10.53, 6.11, 33.27], [-11.17, 1.72, 31.7], [-8.54, 2.05, 31.72], [-11.15, 7.09, 30.84], [-8.56, 7.41, 30.94], [-9.18, 2.93, 28.98], [-0.47, 2.7, 29.26], [-7.68, 6.59, 28.67], [-10.24, 6.01, 28.48], [-0.19, 2.22, 26.6], [-9.04, 2.48, 26.22], [-10.67, 6.71, 25.5], [-8.71, 0.02, 26.69]], "largest_force_eV_per_A": 0.057}, "notes_on_the_results": {"warnings": ["The joined cell has rearranged, moving an atom of O in KO by 1.6 Å, and another search could end elsewhere."]}, "run_times": ["structure search with the learned potential PET-MAD and D3 (236 atoms): 510 s on 16 vCPUs (Intel Xeon).", "r²SCAN+rVV10 potentials and edges of a bulk crystal in our DFT code, 2 runs (8 to 20 atoms): 4 to 13 s each on 16 vCPUs (AMD EPYC).", "HSE06 band edges of a bulk crystal in our DFT code (20 atoms): 14 s on 60 vCPUs (AMD EPYC).", "HSE06 band edges of a bulk crystal in our DFT code (8 atoms): 7 s on 16 vCPUs (AMD EPYC).", "r²SCAN+rVV10 relaxation of a slab in our DFT code, 3 runs (96 to 236 atoms): 75 to 1,030 s each on 16 vCPUs (AMD EPYC).", "r²SCAN+rVV10 single point of a slab in our DFT code, 3 runs (96 to 236 atoms): 62 to 386 s each on 16 vCPUs (AMD EPYC, Intel Xeon)."]}